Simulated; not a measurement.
{"material": "Pm-3m RuAl(110) on Fd-3m MgAl₂O₄(110)", "family": "metals on semiconductors and insulators", "design": {"substrate": "MgAl2O4", "film": "RuAl", "fit": 1}, "method": "One abrupt interface between two stoichiometric slabs in vacuum, at 0 K, with the film strained to the substrate. Indices are on the axes of each space group's standard setting. Each crystal was relaxed beforehand in r²SCAN+rVV10 in VASP. The learned potential PET-MAD ranked its faces and endings, and with D3 chose the arrangement, and but for magnetic metals and some other magnets set the film's thinning and inner displacements and each slab's far face, which DFT holds as they are. r²SCAN+rVV10 in our DFT code (PAW, 480 eV, dipole correction) relaxed up to 6 Å on each side of the interface, and the same atoms of each slab alone, for up to three pairs of endings. The values are those of the pair with the highest work of separation less the cost of its two cuts, which is the potential's less what the bare slabs gain in DFT. Band edges are those of the unstrained bulk crystals in HSE06, plus any spin–orbit shift from r²SCAN in VASP, lined up by the atoms' potentials in each slab's middle, and followed to the interface along any field there.", "check_against_measurements": {"summary": "The barriers were compared with published measurements on 249 pairs, whatever face was measured and with a pair's two barriers related by its measured gap, and were 0.45 eV off for electrons and 0.53 for holes (root mean square), with the largest misses on wide gaps. Their differences between two substrates under one metal beat predicting none, though for electrons only narrowly without the gaps of over 5 eV, but those between two metals on one substrate didn't: they were 0.44 eV off against 0.38, though 70% of those measured at 0.2 eV or more had the right sign. The works were compared with those of 62 pairs, mostly from liquid drops on ceramics or glass and then raised by 28% (the median by which the solid metals' calculated surface energies exceed their liquids' measured surface tensions), and were 0.76 J/m² too high on average, most of all on nitrides, SiC and diamond, and their differences were worse than predicting none (1.04 against 0.54 J/m²). The dipole is unchecked. Where two metals' barriers were calculated to differ by 0.65 eV or more, the measured difference was typically a third of that, so a ranking of metals is the calculation's, and may not hold in real contacts. The 25 electron barriers that were calculated at 0.6 eV or less, with 1.5 eV or more for holes, were 0.5 eV too low on average. About a fifth of the library was added after this comparison: most of its magnets, ordered alloys and semimetals, every crystal of over 24 atoms, and those with Pr, Nd or a noble gas. Eleven electron barriers with those metals, seven of them Cr's, were then 0.77 eV off, or 0.43 without Cr on BN, which was 2.2 eV too low. Three more were stopped unfinished.", "properties": {"electron barrier": {"bar": "missed, with an error in a change of substrate of 0.63 eV, against a bar of 0.40 and 1.31 for predicting no change", "least_change_taken_as_resolved": "0.65 eV"}, "hole barrier": {"bar": "missed, with an error in a change of substrate of 0.80 eV, against a bar of 0.40 and 1.71 for predicting no change", "least_change_taken_as_resolved": "0.8 eV"}}, "failed": {"a barrier's change between two metals on one substrate": "an error of 0.44 eV, against a bar of 0.40 and 0.38 for predicting no change", "work of separation": "an error in a change of 1.04 J/m², against a bar of 0.45 and 0.54 for predicting no change"}}, "known_limit": "Against measurements of liquid metals on crystals with a gap, this method's works of separation did worse than predicting no change. They are those of ideal, clean faces, and can be many times the measured ones, above all on diamond, SiC and nitrides. Our DFT code often warns that a k-mesh, which is shifted off Γ, lacks the crystal's symmetry. For 107 bulk crystals with that warning, the HSE06 gaps were within 0.1 eV of VASP's. Its effect on the slabs is untested.", "warnings": ["Nothing tests how far the two crystals would react in time, or whether this interface could be grown. Other faces, endings or oxygen contents can give very different values."], "caution": "Some of these results are doubtful; see the notes after them.", "substrate": {"formula": "MgAl2O4", "space_group": "Fd-3m", "lattice_lengths_A": [8.062, 8.062, 8.062], "face": "(110)", "cells_in_the_ending": 1, "outer_planes_before_relaxing": "AlO, O at 0.3 Å, Mg₂Al₂O₄ at 1.6 Å, Al₂O₂ at 2.9 Å (the cut goes through a plane of Al₂O₂, and leaves it partly filled, with AlO)", "on_the_relaxed_bare_face": "each element's outermost atom lies at a depth of 0.0 Å for O, 0.3 Å for Al and 1.2 Å for Mg", "hse06_gap_eV": 7.27, "r2scan_rvv10_gap_without_spin_orbit_coupling_eV": 6.22, "spin_orbit_coupling_included": false, "bare_ionisation_energy_eV": 8.0, "bare_electron_affinity_eV": 0.73}, "film": {"formula": "RuAl", "space_group": "Pm-3m", "lattice_lengths_A": [2.979, 2.979, 2.979], "face": "(110)", "cells_in_the_ending": 1, "outer_planes_before_relaxing": "RuAl, RuAl at 2.1 Å", "on_the_relaxed_bare_face": "each element's outermost atom lies at a depth of 0.0 Å for Ru and 0.0 Å for Al", "note": "The lattice lengths are the unstrained crystal's, and the bare levels the strained film's.", "bare_work_function_eV": 4.89}, "fit": "4 cells of RuAl(110) on 1 of MgAl₂O₄(110), with [001] along [1-10], in 46.0 Å² and 146 atoms; the film is strained by −4.3% and −4.3% in the plane and +3.1% along its normal", "values": {"electron_barrier_eV": 3.33, "hole_barrier_eV": 3.94, "work_of_separation_J_per_m2": 1.35, "shortest_distance_across_A": 1.86, "interface_dipole_eV": 0.83}, "standard_errors": {}, "definitions": {"electron_barrier_eV": "The substrate's conduction edge less the Fermi level.", "hole_barrier_eV": "The Fermi level less the substrate's valence edge.", "work_of_separation_J_per_m2": "The energy to part the interface into two relaxed slabs, with the film still strained.", "shortest_distance_across_A": "The shortest distance between an atom of the substrate and one of the film.", "interface_dipole_eV": "How far joining raises the film's levels against the substrate's, from where a common vacuum level puts them."}, "search": ["the learned potential PET-MAD, with D3's dispersion, relaxed 32 placings, and has a work of separation of 1.55 J/m² for this one", "MgAl₂O₄ ends, before relaxing and in one cell of its face, in AlO, O at 0.3 Å, Mg₂Al₂O₄ at 1.6 Å, Al₂O₂ at 2.9 Å (the cut goes through a plane of Al₂O₂, and leaves it partly filled, with AlO)", "RuAl ends, before relaxing and in one cell of its face, in RuAl, RuAl at 2.1 Å"], "other_endings": [], "bonding": "shortest distance across 1.86 Å (Al–O, the film's atom first); contacts within 1.17 times their covalent radii and 0.7 Å of both atoms' shortest: Al–O 4.4 per nm² at 1.86–1.89 Å, Ru–Al 4.4 per nm² at 2.57–2.61 Å", "structure": {"cell_A": [[5.7, 0.0, 0.0], [0.0, 8.062, 0.0], [0.0, 0.0, 46.08]], "symbols": "O Al O Mg Mg Al Al O O O O O O Al Al O O Mg Mg Al Al O O O O O O Al Al O O Mg Mg Al Al O O O O O O Al Al O O Mg Mg Al Al O O O O O O Al Al O O Mg Mg Al Al O O O O O O Al Al O O Mg Mg Al Al O O O O O O Al Al O O Mg Mg Al Al O O O O O Al O Ru Al Ru Al Ru Al Ru Al Ru Al Ru Al Ru Al Ru Al Ru Al Ru Al Ru Al Ru Al Ru Al Ru Al Ru Al Ru Al Ru Al Ru Al Ru Al Ru Al Ru Al Ru Al Ru Al Ru Al", "substrate_atoms": 98, "positions_from_the_learned_potential_A": [[3.7, 4.55, 6.8], [3.01, 3.0, 7.13], [2.93, 1.2, 7.0], [2.95, 5.98, 7.99], [5.48, 4.13, 8.05], [1.57, 0.89, 8.28], [4.17, 0.88, 8.42], [4.21, 2.74, 8.46], [4.38, 7.2, 8.31], [1.48, 2.97, 8.06], [1.4, 7.17, 8.2], [2.78, 1.15, 9.62], [0.07, 0.91, 9.34], [0.06, 6.99, 9.49], [2.87, 3.04, 9.76], [2.86, 4.9, 9.74], [0.0, 5.12, 9.72], [0.01, 1.99, 11.0], [2.85, 7.97, 11.1], [4.29, 5.06, 11.04], [1.42, 5.05, 11.02], [1.26, 6.92, 11.03], [1.56, 3.14, 11.06], [4.46, 6.94, 11.05], [4.14, 3.13, 11.11], [5.7, 5.15, 12.31], [2.85, 4.93, 12.31], [2.85, 3.02, 12.46], [5.7, 7.05, 12.46], [0.0, 0.9, 12.62], [2.85, 1.12, 12.62], [2.85, 6.05, 13.89], [5.7, 4.03, 13.89], [1.43, 1.01, 13.89], [4.28, 1.01, 13.89], [4.12, 2.91, 13.89], [4.43, 7.16, 13.89], [1.58, 2.91, 13.89], [1.27, 7.16, 13.89], [2.85, 1.12, 15.16], [5.7, 0.9, 15.16], [0.0, 7.05, 15.31], [2.85, 3.02, 15.31], [2.85, 4.93, 15.47], [5.7, 5.15, 15.47], [5.7, 2.02, 16.74], [2.85, 0.0, 16.74], [4.28, 5.04, 16.74], [1.43, 5.04, 16.74], [1.27, 6.95, 16.74], [1.58, 3.13, 16.74], [4.43, 6.95, 16.74], [4.12, 3.13, 16.74], [0.0, 5.15, 18.01], [2.85, 4.93, 18.01], [2.85, 3.02, 18.16], [0.0, 7.05, 18.16], [5.7, 0.9, 18.32], [2.85, 1.12, 18.32], [2.85, 6.05, 19.59], [0.0, 4.03, 19.59], [1.43, 1.01, 19.59], [4.28, 1.01, 19.59], [4.12, 2.91, 19.59], [4.43, 7.16, 19.59], [1.58, 2.91, 19.59], [1.27, 7.16, 19.59], [2.85, 1.12, 20.86], [0.0, 0.9, 20.86], [0.0, 7.05, 21.02], [2.85, 3.02, 21.02], [2.85, 4.93, 21.17], [0.0, 5.15, 21.17], [5.7, 2.03, 22.44], [2.85, 7.98, 22.36], [4.28, 5.04, 22.45], [1.42, 5.05, 22.45], [1.25, 6.93, 22.44], [1.57, 3.14, 22.41], [4.45, 6.92, 22.45], [4.13, 3.15, 22.41], [0.0, 5.1, 23.8], [2.85, 4.93, 23.71], [2.85, 3.06, 23.77], [5.68, 6.99, 23.96], [5.67, 0.95, 24.08], [2.87, 1.15, 23.85], [2.81, 6.1, 25.31], [0.07, 4.03, 25.49], [1.52, 0.93, 25.06], [4.17, 0.93, 25.11], [4.14, 2.9, 25.24], [4.35, 7.22, 25.22], [1.53, 2.79, 25.17], [1.31, 7.25, 25.19], [2.84, 1.07, 26.42], [2.8, 3.04, 26.49], [2.28, 4.79, 26.62], [1.34, 1.06, 39.28], [2.77, 3.07, 39.26], [1.34, 3.07, 37.11], [2.76, 1.06, 37.13], [1.34, 1.06, 34.97], [2.76, 3.07, 34.96], [1.34, 3.08, 32.82], [2.76, 1.06, 32.81], [1.36, 1.05, 30.64], [2.77, 3.07, 30.67], [1.29, 3.05, 28.58], [2.78, 1.04, 28.32], [1.34, 5.09, 39.28], [2.77, 7.1, 39.26], [1.34, 7.1, 37.11], [2.76, 5.09, 37.13], [1.34, 5.09, 34.97], [2.76, 7.1, 34.96], [1.34, 7.11, 32.8], [2.76, 5.09, 32.82], [1.36, 5.09, 30.64], [2.77, 7.1, 30.63], [1.32, 7.11, 28.51], [2.76, 5.09, 28.38], [4.19, 1.06, 39.28], [5.62, 3.07, 39.26], [4.19, 3.07, 37.11], [5.61, 1.06, 37.13], [4.19, 1.06, 34.97], [5.61, 3.07, 34.96], [4.18, 3.07, 32.81], [5.62, 1.06, 32.8], [4.17, 1.06, 30.64], [5.62, 3.07, 30.74], [4.25, 3.08, 28.57], [5.62, 1.04, 28.57], [4.19, 5.09, 39.28], [5.62, 7.1, 39.26], [4.19, 7.1, 37.11], [5.61, 5.09, 37.13], [4.19, 5.09, 34.97], [5.61, 7.1, 34.96], [4.19, 7.11, 32.8], [5.62, 5.09, 32.81], [4.17, 5.09, 30.66], [5.61, 7.11, 30.65], [4.21, 7.1, 28.49], [5.59, 5.11, 28.59]], "relaxed_positions_A": [[3.7, 4.55, 6.8], [3.01, 3.0, 7.13], [2.93, 1.2, 7.0], [2.95, 5.98, 7.99], [5.48, 4.13, 8.05], [1.57, 0.89, 8.28], [4.17, 0.88, 8.42], [4.21, 2.74, 8.46], [4.38, 7.2, 8.31], [1.48, 2.97, 8.06], [1.4, 7.17, 8.2], [2.78, 1.15, 9.62], [0.07, 0.91, 9.34], [0.06, 6.99, 9.49], [2.87, 3.04, 9.76], [2.86, 4.9, 9.74], [0.0, 5.12, 9.72], [0.01, 1.99, 11.0], [2.85, 7.97, 11.1], [4.29, 5.06, 11.04], [1.42, 5.05, 11.02], [1.26, 6.92, 11.03], [1.56, 3.14, 11.06], [4.46, 6.94, 11.05], [4.14, 3.13, 11.11], [5.7, 5.15, 12.31], [2.85, 4.93, 12.31], [2.85, 3.02, 12.46], [5.7, 7.05, 12.46], [0.0, 0.9, 12.62], [2.85, 1.12, 12.62], [2.85, 6.05, 13.89], [5.7, 4.03, 13.89], [1.43, 1.01, 13.89], [4.28, 1.01, 13.89], [4.12, 2.91, 13.89], [4.43, 7.16, 13.89], [1.58, 2.91, 13.89], [1.27, 7.16, 13.89], [2.85, 1.12, 15.16], [5.7, 0.9, 15.16], [0.0, 7.05, 15.31], [2.85, 3.02, 15.31], [2.85, 4.93, 15.47], [5.7, 5.15, 15.47], [5.7, 2.02, 16.74], [2.85, 0.0, 16.74], [4.28, 5.04, 16.74], [1.43, 5.04, 16.74], [1.27, 6.95, 16.74], [1.58, 3.13, 16.74], [4.43, 6.95, 16.74], [4.12, 3.13, 16.74], [0.0, 5.15, 18.01], [2.85, 4.93, 18.01], [2.85, 3.02, 18.16], [0.0, 7.05, 18.16], [5.7, 0.9, 18.32], [2.85, 1.12, 18.32], [2.85, 6.05, 19.59], [0.0, 4.03, 19.59], [1.43, 1.01, 19.59], [4.28, 1.01, 19.59], [4.12, 2.91, 19.59], [4.43, 7.16, 19.59], [1.58, 2.91, 19.59], [1.27, 7.16, 19.59], [2.85, 1.12, 20.86], [0.0, 0.9, 20.86], [0.0, 7.05, 21.02], [2.85, 3.02, 21.02], [2.85, 4.93, 21.17], [0.0, 5.15, 21.17], [5.7, 2.02, 22.45], [2.85, 7.98, 22.37], [4.28, 5.04, 22.45], [1.42, 5.05, 22.45], [1.25, 6.93, 22.45], [1.57, 3.14, 22.41], [4.45, 6.92, 22.45], [4.13, 3.15, 22.41], [0.0, 5.1, 23.79], [2.85, 4.93, 23.72], [2.86, 3.05, 23.78], [5.68, 6.98, 23.98], [5.67, 0.94, 24.08], [2.87, 1.14, 23.85], [2.79, 6.08, 25.35], [0.1, 4.04, 25.49], [1.52, 0.92, 25.07], [4.17, 0.92, 25.11], [4.14, 2.91, 25.23], [4.34, 7.21, 25.22], [1.54, 2.78, 25.16], [1.31, 7.25, 25.2], [2.86, 1.07, 26.43], [2.8, 3.04, 26.49], [2.14, 4.76, 26.66], [1.35, 1.06, 39.35], [2.77, 3.07, 39.33], [1.34, 3.07, 37.18], [2.77, 1.06, 37.2], [1.34, 1.06, 35.04], [2.77, 3.07, 35.03], [1.35, 3.08, 32.88], [2.77, 1.06, 32.86], [1.36, 1.05, 30.67], [2.77, 3.07, 30.74], [1.29, 3.02, 28.63], [2.81, 1.06, 28.32], [1.35, 5.09, 39.35], [2.77, 7.1, 39.33], [1.34, 7.1, 37.18], [2.77, 5.09, 37.2], [1.34, 5.09, 35.04], [2.77, 7.1, 35.03], [1.34, 7.11, 32.85], [2.77, 5.09, 32.87], [1.36, 5.1, 30.68], [2.77, 7.11, 30.68], [1.35, 7.12, 28.52], [2.76, 5.06, 28.4], [4.2, 1.06, 39.35], [5.62, 3.07, 39.33], [4.19, 3.07, 37.18], [5.62, 1.06, 37.2], [4.19, 1.06, 35.04], [5.62, 3.07, 35.03], [4.19, 3.07, 32.88], [5.62, 1.06, 32.84], [4.17, 1.05, 30.67], [5.62, 3.07, 30.81], [4.27, 3.09, 28.61], [5.6, 1.02, 28.59], [4.2, 5.09, 39.35], [5.62, 7.1, 39.33], [4.19, 7.1, 37.18], [5.62, 5.09, 37.2], [4.19, 5.09, 35.04], [5.62, 7.1, 35.03], [4.2, 7.11, 32.86], [5.62, 5.09, 32.85], [4.17, 5.1, 30.7], [5.61, 7.11, 30.7], [4.2, 7.07, 28.5], [5.61, 5.11, 28.63]], "largest_force_eV_per_A": 0.035}, "notes_on_the_results": {"warnings": ["MgAl₂O₄'s bare levels, and so the dipole, are those of its partly filled plane, and may be far from a real surface's. So may the line-up, where the crystals hardly bond."]}, "run_times": ["structure search with the learned potential PET-MAD and D3 (146 atoms): 397 s on 16 vCPUs (AMD EPYC).", "r²SCAN+rVV10 potentials and edges of a bulk crystal in our DFT code (14 atoms): 4 s on 16 vCPUs (AMD EPYC).", "HSE06 band edges of a bulk crystal in our DFT code (14 atoms): 11 s on 16 vCPUs (Intel Xeon).", "r²SCAN+rVV10 relaxation of a slab in our DFT code, 3 runs (48 to 146 atoms): 30 to 201 s each on 16 vCPUs (AMD EPYC).", "r²SCAN+rVV10 single point of a slab in our DFT code, 3 runs (48 to 146 atoms): 43 to 198 s each on 16 vCPUs (AMD EPYC)."]}